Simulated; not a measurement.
{"formula": "Pd13In9", "space_group": "C2/m", "property": "plasma frequency and Fermi velocity", "method": {"name": "r²SCAN", "program": "The DFT code and BoltzTraP2 26.3.1", "known_error": "In our tests on 28 metals, its plasma frequencies missed the measured ones by 13% in the median and were mostly too high, most of all in the magnets Fe and FeSn, at 1.7 and 2.6 times the measured."}, "notes": ["BoltzTraP2 interpolated the bands from 9317 irreducible k-points. The sums over the Fermi surface are at 300 K, without spin–orbit coupling. The plasma frequency is Drude's, unscreened. All electrons are taken to have one mean free path λ, which isn't calculated. Correlations that make electrons heavier are left out."], "values": {"plasma_frequency_eV": 4.11, "rms_fermi_velocity_1e5_m_per_s": 5.55, "resistivity_times_mean_free_path_1e-16_ohm_m2": 17.1, "lowest_plasma_frequency_eV": 3.84, "highest_plasma_frequency_eV": 4.32, "resistivity_times_mean_free_path_along_best_axis_1e-16_ohm_m2": 16.0, "resistivity_times_mean_free_path_along_worst_axis_1e-16_ohm_m2": 19.2}, "structure": {"cell": {"a": 11.212, "b": 8.848, "c": 9.533, "beta": 125.88}, "sites": [["Pd", "2a", 0, 0, 0], ["Pd", "4f", 0.25, 0.25, 0.5], ["Pd", "4h", 0, 0.2555, 0.5], ["Pd", "4i", 0.2574, 0, 0.01], ["Pd", "4i", 0.4528, 0, 0.6805], ["Pd", "8j", 0.1957, 0.262, 0.159], ["In", "2b", 0, 0.5, 0], ["In", "4i", 0.1747, 0, 0.614], ["In", "4i", 0.2953, 0, 0.3328], ["In", "8j", 0.0388, 0.2103, 0.809]], "relaxed_in": "r²SCAN", "starting_structure": "a guess, made by putting other elements into another crystal's structure, and relaxing or resizing it with learned potentials"}, "ground_state": {"method": "r²SCAN", "program": "dft", "energy_above_hull_meV_per_atom": 0, "magnetic_order": "none"}, "notes_on_the_results": {"notes": ["The plasma frequency is 4.32 eV at 7° from the normal to the ab plane, 4.17 along b and 3.84 at 7° from a, with a root mean square of 4.11. On their own k-mesh, these sums have 0.37 states per eV and atom at the Fermi level.", "The resistivity times λ is 16.0 × 10⁻¹⁶ Ω m² at 13° from the normal to the ab plane, 16.6 along b and 19.2 at 13° from a, with a harmonic mean of 17.1."]}, "run_times": {"this_property": ["r²SCAN single point with band energies, 34 runs (22 atoms, 128 k-points): from 34 s (bands at 55 k-points) to 2.6 min (bands at 548 k-points) on 16 vCPUs, summing to 53 min.", "BoltzTraP2, band interpolation and Boltzmann transport, 5 runs (22 atoms): from 3 s (9 bands, 55 irreducible k-points) to 58 s (11 bands, 3,124 irreducible k-points) on 4 vCPUs (AMD EPYC), summing to 79 s.", "BoltzTraP2, band interpolation and Boltzmann transport (22 atoms, 11 bands, 9,317 irreducible k-points): 3.8 min on 32 vCPUs (AMD EPYC).", "Together these used 16 vCPU-hours."]}}